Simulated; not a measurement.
{"formula": "Sr5Sn2Bi6", "space_group": "Pbam", "property": "Bader charges", "method": {"name": "r²SCAN+rVV10, with Bader's analysis of the density", "program": "our DFT code", "known_error": "In our tests on over 100 crystals, our DFT code's and VASP's mean charges of an element differed by 0.01 e in the median, and by about 0.3 e at most, in perchlorates, where our DFT code's match a calculation with all the electrons."}, "notes": ["Sites are numbered by element in the order of the structure's list, and are given only where an element's atoms differ by 0.05 e or more.", "A Bader charge is not an oxidation state: in a salt it's usually smaller, and in an alloy it also counts how the atoms share the space.", "Our own script averages the atoms' charges, and gives any maximum of the density on a bond between two like atoms of a non-metal or metalloid to those atoms.", "Electrons between the atoms, as in an electride, count as an atom's unless the density has a maximum there.", "The values leave out spin–orbit coupling."], "caution": "The crystal's structure or ground state is in some doubt; see the notes after the results.", "values": {"mean_charges_e": {"Sr": 1.39, "Sn": 0.02, "Bi": -1.16}, "charges_of_unlike_sites_e": {"Bi1": -0.86, "Bi2": -1.21, "Bi3": -1.42}, "mean_basin_volumes_Å3": {"Sr": 21.6, "Sn": 32.3, "Bi": 49.4}}, "structure": {"cell": {"a": 13.485, "b": 14.906, "c": 4.666}, "sites": [["Sr", "2a", 0, 0, 0], ["Sr", "4g", 0.1303, 0.2476, 0], ["Sr", "4g", 0.1413, 0.5622, 0], ["Sn", "4h", 0.2112, 0.89, 0.5], ["Bi", "4g", 0.1204, 0.7955, 0], ["Bi", "4h", 0.068, 0.4026, 0.5], ["Bi", "4h", 0.1664, 0.0828, 0.5]], "relaxed_in": "r²SCAN+rVV10", "starting_structure": "a guess, made by putting other elements into another crystal's structure, and relaxing or resizing it with learned potentials"}, "ground_state": {"method": "r²SCAN+rVV10", "program": "our DFT code", "energy_above_hull_meV_per_atom": 0, "magnetic_order": "none"}, "notes_on_the_results": {"notes": ["The remaining notes are on the crystal's structure and ground state.", "The ground state's bands, in r²SCAN+rVV10, touch or overlap only slightly, and that functional can close a real gap.", "Spin–orbit coupling takes the ground state's density of states at the Fermi level from 0.04 to 0.11 per eV per atom."]}, "run_times": {"this_property": ["Our DFT code, r²SCAN+rVV10 single point with Bader charges (26 atoms, 108 k-points): 40 s on 16 vCPUs (AMD EPYC)."]}}